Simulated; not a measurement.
{"material": "Fm-3m CdF₂(110) on I4₁/a BaMoO₄(001)", "family": "junctions of semiconductors and insulators", "design": {"substrate": "BaMoO4", "film": "CdF2", "fit": 1}, "method": "One abrupt interface between two stoichiometric slabs in vacuum, at 0 K, with the film strained to the substrate. Indices are on the axes of each space group's standard setting. Each crystal was relaxed beforehand in r²SCAN+rVV10 in VASP. The learned potential PET-MAD ranked its faces and endings, and with D3 chose the arrangement, and but for magnetic metals and some other magnets set the film's thinning and inner displacements and each slab's far face, which DFT holds as they are. r²SCAN+rVV10 in our DFT code (PAW, 480 eV, dipole correction) relaxed up to 6 Å on each side of the interface, and the same atoms of each slab alone, for up to three pairs of endings. The values are those of the pair with the highest work of separation less the cost of its two cuts, which is the potential's less what the bare slabs gain in DFT. Band edges are those of the unstrained bulk crystals in HSE06, plus any spin–orbit shift from r²SCAN in VASP, lined up by the atoms' potentials in each slab's middle, and followed to the interface along any field there.", "check_against_measurements": {"summary": "The valence offsets were compared with published measurements on 103 pairs, whatever face was measured, and the conduction offsets on 40, many of them derived from measured gaps. They were 0.91 and 0.93 eV off (root mean square). Half of the valence offsets were within 0.38 eV, but 19 missed by over 1 eV, and the worst by 3.9 eV. Sorted afterwards, those with a face that is said to be made neutral by a partly filled plane, or with a warning of a field, did no better than predicting no change, and those with a gap of over 6 eV were about 1.2 eV off. The work and the dipole are unchecked. About a fifth of the library was added after this comparison: most of its magnets, ordered alloys and semimetals, every crystal of over 24 atoms, and those with Pr, Nd or a noble gas.", "properties": {"valence offset": {"bar": "missed, with a mean error in a change of 0.92 eV, against a bar of 0.35 and 1.76 for predicting no change", "least_change_taken_as_resolved": "0.95 eV"}, "conduction offset": {"bar": "missed, with a mean error in a change of 0.70 eV, against a bar of 0.35 and 1.42 for predicting no change", "least_change_taken_as_resolved": "0.95 eV"}}}, "known_limit": "Our DFT code often warns that a k-mesh, which is shifted off Γ, lacks the crystal's symmetry. For 107 bulk crystals with that warning, the HSE06 gaps were within 0.1 eV of VASP's. Its effect on the slabs is untested.", "warnings": ["Nothing tests how far the two crystals would react in time, or whether this interface could be grown. Other faces, endings or oxygen contents can give very different values."], "caution": "Some of these results are doubtful; see the notes after them.", "substrate": {"formula": "BaMoO4", "space_group": "I4_1/a", "lattice_lengths_A": [5.588, 5.588, 12.626], "face": "(001)", "cells_in_the_ending": 1, "outer_planes_before_relaxing": "O₂, BaMo at 1.0 Å, O₂ at 2.0 Å", "on_the_relaxed_bare_face": "each element's outermost atom lies at a depth of 0.0 Å for O, 0.9 Å for Ba and 1.0 Å for Mo", "hse06_gap_eV": 5.52, "r2scan_rvv10_gap_without_spin_orbit_coupling_eV": 4.45, "spin_orbit_coupling_included": true, "bare_ionisation_energy_eV": 7.99, "bare_electron_affinity_eV": 2.47}, "film": {"formula": "CdF2", "space_group": "Fm-3m", "lattice_lengths_A": [5.378, 5.378, 5.378], "face": "(110)", "cells_in_the_ending": 1, "outer_planes_before_relaxing": "CdF₂, CdF₂ at 1.9 Å", "on_the_relaxed_bare_face": "each element's outermost atom lies at a depth of 0.0 Å for F and 0.2 Å for Cd", "note": "The lattice lengths are the unstrained crystal's, and the bare levels the strained film's.", "hse06_gap_eV": 5.22, "r2scan_rvv10_gap_without_spin_orbit_coupling_eV": 3.74, "spin_orbit_coupling_included": true, "bare_ionisation_energy_eV": 9.13, "bare_electron_affinity_eV": 3.91}, "fit": "3 cells of CdF₂(110) on 2 of BaMoO₄(001), with [001] along [100], in 62.5 Å² and 162 atoms; the film is strained by +3.9% and −2.0% in the plane and −0.2% along its normal", "values": {"valence_offset_eV": -1.81, "conduction_offset_eV": -2.11, "work_of_separation_J_per_m2": 0.71, "shortest_distance_across_A": 2.21, "interface_dipole_eV": -0.67, "alignment": "staggered (type II), with the lower conduction edge in CdF₂ and the higher valence edge in BaMoO₄"}, "standard_errors": {}, "definitions": {"valence_offset_eV": "The film's valence edge less the substrate's.", "conduction_offset_eV": "The film's conduction edge less the substrate's.", "work_of_separation_J_per_m2": "The energy to part the interface into two relaxed slabs, with the film still strained.", "shortest_distance_across_A": "The shortest distance between an atom of the substrate and one of the film.", "interface_dipole_eV": "How far joining raises the film's levels against the substrate's, from where a common vacuum level puts them."}, "search": ["the learned potential PET-MAD, with D3's dispersion, relaxed 32 placings, and has a work of separation of 0.79 J/m² for this one", "BaMoO₄ ends, before relaxing and in one cell of its face, in O₂, BaMo at 1.0 Å, O₂ at 2.0 Å", "CdF₂ ends, before relaxing and in one cell of its face, in CdF₂, CdF₂ at 1.9 Å"], "other_endings": [], "bonding": "shortest distance across 2.21 Å (Cd–O, the film's atom first); contacts within 1.17 times their covalent radii and 0.7 Å of both atoms' shortest: Cd–O 4.8 per nm² at 2.21–2.42 Å, F–Mo 1.6 per nm² at 2.45 Å, F–Ba 4.8 per nm² at 2.54–2.97 Å", "structure": {"cell_A": [[5.588, 0.0, 0.0], [0.0, 11.176, 0.0], [0.0, 0.0, 50.4]], "symbols": "O O Ba Mo O O O O Ba Mo O O O O Ba Mo O O O O Ba Mo O O O O Ba Mo O O O O Ba Mo O O O O Ba Mo O O O O Ba Mo O O O O Ba Mo O O O O Ba Mo O O O O Ba Mo O O O O Ba Mo O O Cd F F Cd F F Cd F F Cd F F Cd F F Cd F F Cd F F Cd F F Cd F F Cd F F Cd F F Cd F F Cd F F Cd F F Cd F F Cd F F Cd F F Cd F F Cd F F Cd F F Cd F F Cd F F Cd F F Cd F F Cd F F Cd F F Cd F F Cd F F Cd F F Cd F F", "substrate_atoms": 72, "positions_from_the_learned_potential_A": [[1.22, 3.56, 6.89], [4.35, 2.03, 6.89], [2.79, 11.18, 7.83], [5.58, 2.79, 7.88], [4.81, 4.1, 8.83], [0.78, 1.48, 8.82], [3.49, 1.49, 9.99], [2.09, 4.09, 9.99], [5.59, 0.0, 10.97], [2.79, 2.79, 10.97], [1.5, 2.1, 11.97], [4.09, 3.49, 11.97], [4.09, 0.69, 13.14], [1.5, 4.9, 13.14], [0.0, 2.79, 14.13], [2.79, 0.0, 14.13], [2.1, 1.3, 15.12], [3.49, 4.29, 15.12], [0.69, 4.29, 16.29], [4.9, 1.3, 16.29], [2.79, 2.79, 17.29], [0.0, 0.0, 17.29], [4.29, 4.9, 18.28], [1.3, 0.69, 18.28], [1.3, 3.49, 19.45], [4.29, 2.1, 19.45], [2.83, 0.08, 20.44], [0.0, 2.79, 20.47], [4.92, 4.13, 21.42], [0.71, 1.46, 21.39], [3.77, 1.74, 22.44], [1.89, 3.88, 22.55], [0.01, 11.08, 23.78], [2.86, 2.79, 23.55], [1.71, 1.78, 24.41], [3.66, 4.06, 24.58], [1.22, 9.15, 6.89], [4.35, 7.62, 6.89], [2.79, 5.59, 7.83], [5.58, 8.38, 7.88], [4.81, 9.69, 8.83], [0.78, 7.07, 8.82], [3.49, 7.08, 9.99], [2.09, 9.68, 9.99], [5.59, 5.59, 10.97], [2.79, 8.38, 10.97], [1.5, 7.69, 11.97], [4.09, 9.07, 11.97], [4.09, 6.28, 13.14], [1.5, 10.48, 13.14], [0.0, 8.38, 14.13], [2.79, 5.59, 14.13], [2.1, 6.89, 15.12], [3.49, 9.88, 15.12], [0.69, 9.88, 16.29], [4.9, 6.89, 16.29], [2.79, 8.38, 17.29], [0.0, 5.59, 17.29], [4.29, 10.48, 18.28], [1.3, 6.28, 18.28], [1.3, 9.07, 19.45], [4.29, 7.69, 19.45], [2.76, 5.5, 20.46], [5.59, 8.38, 20.45], [4.85, 9.65, 21.44], [0.71, 7.12, 21.47], [3.46, 6.96, 22.49], [2.04, 9.7, 22.36], [5.56, 5.7, 23.8], [2.74, 8.37, 23.31], [1.49, 7.86, 24.43], [4.02, 9.02, 24.33], [0.26, 6.54, 43.3], [1.56, 4.67, 43.5], [4.54, 4.67, 43.51], [3.05, 4.67, 41.69], [4.42, 6.53, 41.53], [1.68, 6.53, 41.54], [0.26, 6.53, 39.66], [1.66, 4.67, 39.69], [4.45, 4.67, 39.69], [3.05, 4.67, 37.8], [4.46, 6.53, 37.8], [1.65, 6.53, 37.8], [0.26, 6.53, 35.9], [1.66, 4.67, 35.9], [4.44, 4.67, 35.9], [3.05, 4.67, 34.0], [4.46, 6.53, 34.0], [1.65, 6.53, 34.0], [0.26, 6.53, 32.1], [1.66, 4.67, 32.11], [4.44, 4.67, 32.1], [3.04, 4.68, 30.29], [4.43, 6.47, 30.16], [1.6, 6.64, 30.21], [0.15, 6.48, 28.25], [1.65, 4.77, 28.53], [4.43, 4.56, 28.12], [2.85, 4.76, 26.53], [3.92, 6.64, 26.1], [0.95, 5.84, 26.25], [0.26, 10.26, 43.3], [1.56, 8.4, 43.5], [4.54, 8.4, 43.51], [3.05, 8.4, 41.69], [4.42, 10.26, 41.53], [1.68, 10.26, 41.54], [0.26, 10.26, 39.66], [1.66, 8.4, 39.69], [4.45, 8.4, 39.69], [3.05, 8.39, 37.8], [4.46, 10.26, 37.8], [1.65, 10.26, 37.8], [0.26, 10.26, 35.9], [1.66, 8.4, 35.9], [4.44, 8.4, 35.9], [3.05, 8.39, 34.0], [4.46, 10.26, 34.0], [1.65, 10.26, 34.0], [0.26, 10.26, 32.1], [1.66, 8.4, 32.11], [4.44, 8.4, 32.1], [3.04, 8.38, 30.25], [4.44, 10.28, 30.13], [1.64, 10.17, 30.16], [0.17, 10.21, 28.26], [1.49, 8.33, 28.07], [4.33, 8.3, 28.3], [2.97, 8.58, 26.43], [4.28, 10.38, 26.62], [1.51, 10.34, 26.14], [0.26, 2.81, 43.3], [1.56, 0.95, 43.5], [4.54, 0.95, 43.51], [3.05, 0.94, 41.69], [4.42, 2.81, 41.53], [1.68, 2.81, 41.54], [0.26, 2.81, 39.66], [1.66, 0.95, 39.69], [4.45, 0.94, 39.69], [3.05, 0.94, 37.8], [4.46, 2.81, 37.8], [1.65, 2.81, 37.8], [0.26, 2.81, 35.9], [1.66, 0.95, 35.9], [4.44, 0.95, 35.9], [3.05, 0.94, 34.0], [4.46, 2.81, 34.0], [1.65, 2.81, 34.0], [0.26, 2.81, 32.1], [1.66, 0.95, 32.11], [4.44, 0.95, 32.1], [3.04, 0.93, 30.24], [4.47, 2.87, 30.25], [1.69, 2.77, 30.24], [0.28, 2.82, 28.45], [1.49, 0.82, 28.39], [4.28, 1.23, 28.27], [2.8, 0.95, 26.52], [4.26, 1.61, 25.07], [1.73, 2.88, 26.79]], "relaxed_positions_A": [[1.22, 3.56, 6.89], [4.35, 2.03, 6.89], [2.79, 11.18, 7.83], [5.58, 2.79, 7.88], [4.81, 4.1, 8.83], [0.78, 1.48, 8.82], [3.49, 1.49, 9.99], [2.09, 4.09, 9.99], [5.59, 0.0, 10.97], [2.79, 2.79, 10.97], [1.5, 2.1, 11.97], [4.09, 3.49, 11.97], [4.09, 0.69, 13.14], [1.5, 4.9, 13.14], [0.0, 2.79, 14.13], [2.79, 0.0, 14.13], [2.1, 1.3, 15.12], [3.49, 4.29, 15.12], [0.69, 4.29, 16.29], [4.9, 1.3, 16.29], [2.79, 2.79, 17.29], [0.0, 0.0, 17.29], [4.29, 4.9, 18.28], [1.3, 0.69, 18.28], [1.3, 3.49, 19.45], [4.29, 2.1, 19.45], [2.83, 0.07, 20.4], [0.0, 2.79, 20.46], [4.91, 4.12, 21.42], [0.71, 1.46, 21.39], [3.77, 1.73, 22.46], [1.9, 3.89, 22.56], [0.01, 11.1, 23.68], [2.87, 2.79, 23.55], [1.74, 1.78, 24.44], [3.72, 4.04, 24.58], [1.22, 9.15, 6.89], [4.35, 7.62, 6.89], [2.79, 5.59, 7.83], [5.58, 8.38, 7.88], [4.81, 9.69, 8.83], [0.78, 7.07, 8.82], [3.49, 7.08, 9.99], [2.09, 9.68, 9.99], [5.59, 5.59, 10.97], [2.79, 8.38, 10.97], [1.5, 7.69, 11.97], [4.09, 9.07, 11.97], [4.09, 6.28, 13.14], [1.5, 10.48, 13.14], [0.0, 8.38, 14.13], [2.79, 5.59, 14.13], [2.1, 6.89, 15.12], [3.49, 9.88, 15.12], [0.69, 9.88, 16.29], [4.9, 6.89, 16.29], [2.79, 8.38, 17.29], [0.0, 5.59, 17.29], [4.29, 10.48, 18.28], [1.3, 6.28, 18.28], [1.3, 9.07, 19.45], [4.29, 7.69, 19.45], [2.77, 5.51, 20.41], [5.59, 8.38, 20.44], [4.85, 9.64, 21.45], [0.72, 7.13, 21.47], [3.47, 6.96, 22.48], [2.08, 9.72, 22.4], [5.59, 5.7, 23.69], [2.78, 8.37, 23.31], [1.55, 7.84, 24.45], [4.07, 8.99, 24.35], [0.25, 6.54, 43.27], [1.55, 4.67, 43.48], [4.53, 4.67, 43.48], [3.04, 4.67, 41.66], [4.41, 6.53, 41.5], [1.67, 6.53, 41.51], [0.25, 6.53, 39.63], [1.65, 4.67, 39.66], [4.44, 4.67, 39.66], [3.04, 4.67, 37.77], [4.44, 6.53, 37.77], [1.64, 6.53, 37.77], [0.25, 6.53, 35.87], [1.65, 4.67, 35.87], [4.43, 4.67, 35.87], [3.04, 4.67, 33.97], [4.44, 6.53, 33.97], [1.64, 6.53, 33.97], [0.25, 6.53, 32.08], [1.65, 4.67, 32.08], [4.43, 4.67, 32.07], [3.02, 4.7, 30.22], [4.46, 6.47, 30.12], [1.65, 6.62, 30.24], [0.06, 6.47, 28.12], [1.56, 4.79, 28.51], [4.35, 4.52, 28.14], [2.84, 4.73, 26.49], [3.97, 6.62, 26.28], [0.96, 5.8, 26.17], [0.25, 10.26, 43.27], [1.55, 8.4, 43.48], [4.53, 8.4, 43.48], [3.04, 8.4, 41.66], [4.41, 10.26, 41.5], [1.67, 10.26, 41.51], [0.25, 10.26, 39.63], [1.65, 8.4, 39.66], [4.44, 8.4, 39.66], [3.04, 8.4, 37.77], [4.44, 10.26, 37.77], [1.64, 10.26, 37.77], [0.25, 10.26, 35.87], [1.65, 8.4, 35.87], [4.43, 8.4, 35.87], [3.04, 8.4, 33.97], [4.44, 10.26, 33.97], [1.64, 10.26, 33.97], [0.25, 10.26, 32.08], [1.65, 8.4, 32.08], [4.43, 8.4, 32.07], [3.02, 8.38, 30.19], [4.43, 10.3, 30.12], [1.62, 10.17, 30.15], [0.14, 10.2, 28.21], [1.48, 8.28, 28.09], [4.31, 8.32, 28.32], [2.91, 8.56, 26.41], [4.17, 10.37, 26.66], [1.42, 10.32, 26.17], [0.25, 2.81, 43.27], [1.55, 0.95, 43.48], [4.53, 0.95, 43.48], [3.04, 0.95, 41.66], [4.41, 2.81, 41.5], [1.67, 2.81, 41.51], [0.25, 2.81, 39.63], [1.65, 0.95, 39.66], [4.44, 0.95, 39.66], [3.04, 0.94, 37.77], [4.44, 2.81, 37.77], [1.64, 2.81, 37.77], [0.25, 2.81, 35.87], [1.65, 0.95, 35.87], [4.43, 0.95, 35.87], [3.04, 0.94, 33.97], [4.44, 2.81, 33.97], [1.64, 2.81, 33.97], [0.25, 2.81, 32.08], [1.65, 0.95, 32.08], [4.43, 0.95, 32.07], [3.02, 0.93, 30.18], [4.46, 2.87, 30.26], [1.69, 2.78, 30.22], [0.25, 2.82, 28.44], [1.45, 0.81, 28.4], [4.23, 1.26, 28.25], [2.75, 0.93, 26.48], [4.3, 1.57, 25.12], [1.73, 2.87, 26.84]], "largest_force_eV_per_A": 0.094}, "notes_on_the_results": {"warnings": ["The joined cell has rearranged, moving an atom of F in CdF₂ by 1.8 Å, and another search could end elsewhere.", "The crystals have begun to react or mix, and the values include that. These atoms have lost at least half of their shortest bonds to their own crystal, and are bonded to the other: 1 F of CdF₂ (from Cd to Mo)."]}, "run_times": ["structure search with the learned potential PET-MAD and D3 (162 atoms): 550 s on 16 vCPUs (AMD EPYC).", "r²SCAN+rVV10 potentials and edges of a bulk crystal in our DFT code, 2 runs (3 to 12 atoms): 6 to 8 s each on 16 vCPUs (AMD EPYC).", "HSE06 band edges of a bulk crystal in our DFT code, 2 runs (3 to 12 atoms): 5 to 9 s each on 16 vCPUs (AMD EPYC).", "r²SCAN+rVV10 relaxation of a slab in our DFT code, 3 runs (72 to 162 atoms): 40 to 921 s each on 16 vCPUs (AMD EPYC).", "r²SCAN+rVV10 single point of a slab in our DFT code, 3 runs (72 to 162 atoms): 21 to 127 s each on 16 vCPUs (AMD EPYC)."]}